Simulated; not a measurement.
{"formula": "BaCu4Se3", "space_group": "Cmcm", "property": "band gap", "method": {"name": "HSE06, without phonons or spin–orbit coupling, but for the values that name the coupling", "program": "dft", "known_error": "In our tests on 80 compounds of Cu or Ag, HSE06 missed the measured gap by 0.35 eV on average, and was usually too narrow."}, "notes": ["The change that spin–orbit coupling makes to the gap is from HSE06 made self-consistent with it.", "Coordinates of k are in the reciprocal axes of the conventional cell."], "values": {"band_gap_eV": 0.69, "gap_type": "indirect", "valence_top_at": "Γ", "conduction_bottom_at": "zone-boundary point k = (0, 1, 0)", "least_direct_gap_eV": 0.88, "least_direct_gap_at": "Γ", "band_gap_with_spin_orbit_eV": 0.67, "least_direct_gap_with_spin_orbit_eV": 0.86}, "structure": {"cell": {"a": 4.099, "b": 15.113, "c": 10.338}, "sites": [["Ba", "4c", 0, 0.2416, 0.25], ["Cu", "8f", 0, 0.0008, 0.1237], ["Cu", "8f", 0, 0.4162, 0.5114], ["Se", "4c", 0, 0.5586, 0.25], ["Se", "8f", 0, 0.1515, 0.5525]], "relaxed_in": "r²SCAN", "starting_structure": "a guess, made by putting other elements into another crystal's structure, and relaxing or resizing it with learned potentials"}, "ground_state": {"method": "r²SCAN", "program": "dft", "energy_above_hull_meV_per_atom": 9, "band_gap_eV": 0.09, "magnetic_order": "none"}, "run_times": {"this_property": ["HSE06 single point with band energies, 4 runs (16 atoms): from 27 s (12 k-points, bands at 3 k-points) to 2.6 min (81 k-points, bands at 4 k-points) on 16 vCPUs (Intel Xeon), summing to 5.3 min.", "HSE06 single point, 2 runs (16 atoms): 8 s (12 k-points) and 92 s (81 k-points) on 16 vCPUs.", "r²SCAN+SOC single point with band energies (16 atoms, 96 k-points, with a search for the band edges over many further k-points): 91 s on 16 vCPUs (Intel Xeon).", "HSE06+SOC single point (16 atoms, 12 k-points): 3.0 min on 16 vCPUs (Intel Xeon).", "HSE06+SOC single point with band energies (16 atoms, 12 k-points, bands at 4 k-points): 3.1 min on 32 vCPUs (Intel Xeon).", "Together these used 4.8 vCPU-hours."]}}